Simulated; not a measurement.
{"formula": "La5Ru3In2", "space_group": "I2_13", "property": "plasma frequency and Fermi velocity", "method": {"name": "r²SCAN", "program": "The DFT code and BoltzTraP2 26.3.1", "known_error": "In our tests on 28 metals, its plasma frequencies missed the measured ones by 13% in the median and were mostly too high, most of all in the magnets Fe and FeSn, at 1.7 and 2.6 times the measured."}, "notes": ["BoltzTraP2 interpolated the bands from 159 irreducible k-points. The sums over the Fermi surface are at 300 K, without spin–orbit coupling. The plasma frequency is Drude's, unscreened. All electrons are taken to have one mean free path λ, which isn't calculated. Correlations that make electrons heavier are left out."], "structure": {"cell": {"a": 10.131}, "sites": [["La", "8a", 0.1006, 0.1006, 0.1006], ["La", "12b", 0.4372, 0, 0.25], ["Ru", "12b", 0.8839, 0, 0.25], ["In", "8a", 0.293, 0.293, 0.293]], "relaxed_in": "r²SCAN", "starting_structure": "a guess, made by putting other elements into another crystal's structure, and relaxing or resizing it with learned potentials"}, "values": {"plasma_frequency_eV": 1.6, "rms_fermi_velocity_1e5_m_per_s": 1.77, "resistivity_times_mean_free_path_1e-16_ohm_m2": 37.7}, "ground_state": {"method": "r²SCAN", "program": "dft", "energy_above_hull_meV_per_atom": 0, "magnetic_order": "none"}, "notes_on_the_results": {"notes": ["On their own k-mesh, these sums have 0.82 states per eV and atom at the Fermi level."]}, "run_times": {"this_property": ["r²SCAN single point with band energies, 7 runs (20 atoms, 5×5×5 k-mesh): from 13 s (bands at 18 k-points) to 5.1 min (bands at 320 k-points) on 16 vCPUs, summing to 13 min.", "BoltzTraP2, band interpolation and Boltzmann transport, 4 runs (20 atoms): from 4 s (11 bands, 18 irreducible k-points) to 4 s (12 bands, 159 irreducible k-points) on 4 vCPUs (AMD EPYC), summing to 16 s.", "Together these used 3.6 vCPU-hours."]}}